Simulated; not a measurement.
{"material": "Fm-3m TiN(100) on I-4 BPO₄(100)", "family": "metals on semiconductors and insulators", "design": {"substrate": "BPO4", "film": "TiN", "fit": 1}, "method": "One abrupt interface between two stoichiometric slabs in vacuum, at 0 K, with the film strained to the substrate. Indices are on the axes of each space group's standard setting. Each crystal was relaxed beforehand in r²SCAN+rVV10 in VASP. The learned potential PET-MAD ranked its faces and endings, and with D3 chose the arrangement, and but for magnetic metals and some other magnets set the film's thinning and inner displacements and each slab's far face, which DFT holds as they are. r²SCAN+rVV10 in our DFT code (PAW, 480 eV, dipole correction) relaxed up to 6 Å on each side of the interface, and the same atoms of each slab alone, for up to three pairs of endings. The values are those of the pair with the highest work of separation less the cost of its two cuts, which is the potential's less what the bare slabs gain in DFT. Band edges are those of the unstrained bulk crystals in HSE06, plus any spin–orbit shift from r²SCAN in VASP, lined up by the atoms' potentials in each slab's middle, and followed to the interface along any field there.", "check_against_measurements": {"summary": "The barriers were compared with published measurements on 249 pairs, whatever face was measured and with a pair's two barriers related by its measured gap, and were 0.45 eV off for electrons and 0.53 for holes (root mean square), with the largest misses on wide gaps. Their differences between two substrates under one metal beat predicting none, though for electrons only narrowly without the gaps of over 5 eV, but those between two metals on one substrate didn't: they were 0.44 eV off against 0.38, though 70% of those measured at 0.2 eV or more had the right sign. The works were compared with those of 62 pairs, mostly from liquid drops on ceramics or glass and then raised by 28% (the median by which the solid metals' calculated surface energies exceed their liquids' measured surface tensions), and were 0.76 J/m² too high on average, most of all on nitrides, SiC and diamond, and their differences were worse than predicting none (1.04 against 0.54 J/m²). The dipole is unchecked. Where two metals' barriers were calculated to differ by 0.65 eV or more, the measured difference was typically a third of that, so a ranking of metals is the calculation's, and may not hold in real contacts. The 25 electron barriers that were calculated at 0.6 eV or less, with 1.5 eV or more for holes, were 0.5 eV too low on average. About a fifth of the library was added after this comparison: most of its magnets, ordered alloys and semimetals, every crystal of over 24 atoms, and those with Pr, Nd or a noble gas. Eleven electron barriers with those metals, seven of them Cr's, were then 0.77 eV off, or 0.43 without Cr on BN, which was 2.2 eV too low. Three more were stopped unfinished.", "properties": {"electron barrier": {"bar": "missed, with an error in a change of substrate of 0.63 eV, against a bar of 0.40 and 1.31 for predicting no change", "least_change_taken_as_resolved": "0.65 eV"}, "hole barrier": {"bar": "missed, with an error in a change of substrate of 0.80 eV, against a bar of 0.40 and 1.71 for predicting no change", "least_change_taken_as_resolved": "0.8 eV"}}, "failed": {"a barrier's change between two metals on one substrate": "an error of 0.44 eV, against a bar of 0.40 and 0.38 for predicting no change", "work of separation": "an error in a change of 1.04 J/m², against a bar of 0.45 and 0.54 for predicting no change"}}, "known_limit": "Against measurements of liquid metals on crystals with a gap, this method's works of separation did worse than predicting no change. They are those of ideal, clean faces, and can be many times the measured ones, above all on diamond, SiC and nitrides. Our DFT code often warns that a k-mesh, which is shifted off Γ, lacks the crystal's symmetry. For 107 bulk crystals with that warning, the HSE06 gaps were within 0.1 eV of VASP's. Its effect on the slabs is untested.", "warnings": ["Nothing tests how far the two crystals would react in time, or whether this interface could be grown. Other faces, endings or oxygen contents can give very different values."], "caution": "Some of these results are doubtful; see the notes after them.", "substrate": {"formula": "BPO4", "space_group": "I-4", "lattice_lengths_A": [4.308, 4.308, 6.648], "face": "(100)", "cells_in_the_ending": 1, "outer_planes_before_relaxing": "O, O at 0.5 Å, BP at 1.1 Å, O at 1.7 Å (the cut goes through a plane of O₂, and leaves it partly filled, with O)", "on_the_relaxed_bare_face": "each element's outermost atom lies at a depth of 0.0 Å for O, 1.0 Å for P and 1.5 Å for B", "hse06_gap_eV": 9.64, "r2scan_rvv10_gap_without_spin_orbit_coupling_eV": 8.28, "spin_orbit_coupling_included": false, "bare_ionisation_energy_eV": 11.68, "bare_electron_affinity_eV": 2.04}, "film": {"formula": "TiN", "space_group": "Fm-3m", "lattice_lengths_A": [4.233, 4.233, 4.233], "face": "(100)", "cells_in_the_ending": 1, "outer_planes_before_relaxing": "TiN, TiN at 2.1 Å", "on_the_relaxed_bare_face": "each element's outermost atom lies at a depth of 0.0 Å for N and 0.1 Å for Ti", "note": "The lattice lengths are the unstrained crystal's, and the bare levels the strained film's.", "bare_work_function_eV": 2.89}, "fit": "6 cells of TiN(100) on 2 of BPO₄(100), with [001] along [010], in 57.3 Å² and 180 atoms; the film is strained by +4.7% and +1.8% in the plane and −1.1% along its normal", "values": {"electron_barrier_eV": 3.54, "hole_barrier_eV": 6.1, "work_of_separation_J_per_m2": 0.41, "shortest_distance_across_A": 2.11, "interface_dipole_eV": -2.69}, "standard_errors": {}, "definitions": {"electron_barrier_eV": "The substrate's conduction edge less the Fermi level.", "hole_barrier_eV": "The Fermi level less the substrate's valence edge.", "work_of_separation_J_per_m2": "The energy to part the interface into two relaxed slabs, with the film still strained.", "shortest_distance_across_A": "The shortest distance between an atom of the substrate and one of the film.", "interface_dipole_eV": "How far joining raises the film's levels against the substrate's, from where a common vacuum level puts them."}, "search": ["the learned potential PET-MAD, with D3's dispersion, relaxed 32 placings, and has a work of separation of 0.97 J/m² for this one", "BPO₄ ends, before relaxing and in one cell of its face, in O, O at 0.5 Å, BP at 1.1 Å, O at 1.7 Å (the cut goes through a plane of O₂, and leaves it partly filled, with O)", "TiN ends, before relaxing and in one cell of its face, in TiN, TiN at 2.1 Å"], "other_endings": [], "bonding": "shortest distance across 2.11 Å (Ti–O, the film's atom first); contacts within 1.17 times their covalent radii and 0.7 Å of both atoms' shortest: Ti–O 5.2 per nm² at 2.11–2.16 Å, Ti–B 1.7 per nm² at 2.67 Å", "structure": {"cell_A": [[4.308, 0.0, 0.0], [0.0, 13.297, 0.0], [0.0, 0.0, 46.08]], "symbols": "O O B P O O O O B P O O O O B P O O O O B P O O O O B P O O O O B P O O O O B P O O O O B P O O O O B P O O O O B P O O O O B P O O O O B P O O O O B P O O O O B P O O O O B P O O O O B P O O O O B P O O O O B P O O Ti N Ti N Ti N Ti N Ti N Ti N Ti N Ti N Ti N Ti N Ti N Ti N Ti N Ti N Ti N Ti N Ti N Ti N Ti N Ti N Ti N Ti N Ti N Ti N Ti N Ti N Ti N Ti N Ti N Ti N Ti N Ti N Ti N Ti N Ti N Ti N", "substrate_atoms": 108, "positions_from_the_learned_potential_A": [[2.77, 2.58, 6.94], [0.93, 0.88, 7.55], [0.09, 0.28, 8.44], [2.16, 1.77, 7.98], [3.11, 0.65, 8.64], [0.59, 5.86, 9.17], [1.56, 2.47, 9.25], [3.19, 4.14, 9.66], [2.15, 3.3, 10.25], [4.29, 4.97, 10.29], [1.11, 4.14, 10.88], [2.77, 2.51, 11.33], [3.69, 5.83, 11.41], [1.04, 0.82, 11.82], [4.31, 0.0, 12.45], [2.15, 1.67, 12.44], [3.27, 0.82, 13.07], [0.62, 5.83, 13.49], [1.53, 2.51, 13.56], [3.2, 4.14, 13.98], [2.15, 3.32, 14.6], [0.0, 4.99, 14.6], [1.11, 4.14, 15.22], [2.77, 2.51, 15.65], [3.69, 5.83, 15.72], [1.04, 0.82, 16.14], [0.0, 0.0, 16.76], [2.15, 1.66, 16.76], [3.27, 0.82, 17.38], [0.62, 5.83, 17.8], [1.53, 2.51, 17.87], [3.2, 4.14, 18.29], [2.15, 3.32, 18.91], [0.0, 4.99, 18.91], [1.11, 4.14, 19.53], [2.77, 2.51, 19.95], [3.69, 5.83, 20.03], [1.04, 0.82, 20.45], [4.3, 0.0, 21.04], [2.17, 1.64, 21.04], [3.28, 0.8, 21.69], [0.67, 5.81, 22.05], [1.54, 2.44, 22.2], [3.31, 3.99, 22.49], [2.23, 3.25, 23.16], [0.1, 4.86, 23.07], [1.24, 4.12, 23.77], [2.85, 2.48, 24.25], [3.73, 5.66, 24.23], [1.21, 0.82, 25.02], [4.23, 0.4, 25.18], [2.2, 1.95, 25.53], [3.4, 1.06, 26.1], [1.65, 2.94, 26.47], [2.77, 9.22, 6.94], [0.93, 7.53, 7.55], [0.09, 6.93, 8.44], [2.16, 8.42, 7.98], [3.11, 7.3, 8.64], [0.59, 12.5, 9.17], [1.56, 9.12, 9.25], [3.19, 10.79, 9.66], [2.15, 9.95, 10.25], [4.29, 11.62, 10.29], [1.11, 10.79, 10.88], [2.77, 9.15, 11.33], [3.69, 12.48, 11.41], [1.04, 7.46, 11.82], [4.31, 6.65, 12.45], [2.15, 8.31, 12.44], [3.27, 7.47, 13.07], [0.62, 12.48, 13.49], [1.53, 9.15, 13.56], [3.2, 10.79, 13.98], [2.15, 9.97, 14.6], [0.0, 11.63, 14.6], [1.11, 10.79, 15.22], [2.77, 9.15, 15.65], [3.69, 12.48, 15.72], [1.04, 7.47, 16.14], [0.0, 6.65, 16.76], [2.15, 8.31, 16.76], [3.27, 7.47, 17.38], [0.62, 12.48, 17.8], [1.53, 9.15, 17.87], [3.2, 10.79, 18.29], [2.15, 9.97, 18.91], [0.0, 11.63, 18.91], [1.11, 10.79, 19.53], [2.77, 9.15, 19.95], [3.69, 12.48, 20.03], [1.04, 7.47, 20.45], [4.3, 6.65, 21.02], [2.16, 8.32, 21.07], [3.27, 7.46, 21.71], [0.6, 12.48, 22.16], [1.54, 9.17, 22.22], [3.06, 10.92, 22.78], [2.06, 9.99, 23.29], [4.27, 11.7, 23.28], [0.98, 10.76, 23.94], [2.66, 9.17, 24.37], [3.75, 12.65, 24.46], [1.25, 7.11, 24.61], [4.28, 6.72, 24.87], [2.16, 8.15, 25.39], [3.47, 7.36, 25.76], [1.51, 8.59, 26.63], [1.56, 1.29, 38.98], [3.72, 1.3, 39.14], [3.71, 1.29, 37.01], [1.56, 1.29, 37.03], [1.56, 1.3, 34.95], [3.72, 1.29, 34.93], [3.71, 1.31, 32.83], [1.56, 1.3, 32.87], [1.56, 1.32, 30.77], [3.71, 1.29, 30.75], [3.71, 1.23, 28.78], [1.56, 1.22, 28.68], [1.56, 5.72, 38.98], [3.72, 5.73, 39.14], [3.71, 5.73, 37.01], [1.56, 5.73, 37.03], [1.56, 5.73, 34.95], [3.72, 5.73, 34.93], [3.71, 5.72, 32.82], [1.56, 5.72, 32.85], [1.56, 5.73, 30.73], [3.71, 5.71, 30.73], [3.71, 5.73, 28.78], [1.56, 5.73, 28.61], [3.72, 3.51, 38.98], [1.56, 3.51, 39.14], [1.56, 3.51, 37.01], [3.72, 3.51, 37.03], [3.71, 3.51, 34.95], [1.56, 3.51, 34.93], [1.56, 3.51, 32.82], [3.72, 3.51, 32.85], [3.72, 3.48, 30.72], [1.56, 3.51, 30.7], [1.56, 3.46, 28.66], [3.72, 3.5, 28.64], [1.56, 10.16, 38.98], [3.72, 10.16, 39.14], [3.71, 10.16, 37.01], [1.56, 10.16, 37.03], [1.56, 10.16, 34.95], [3.72, 10.16, 34.93], [3.71, 10.15, 32.85], [1.56, 10.16, 32.88], [1.56, 10.12, 30.81], [3.71, 10.16, 30.78], [3.71, 10.2, 28.84], [1.56, 10.22, 28.75], [3.72, 7.94, 38.98], [1.56, 7.94, 39.14], [1.56, 7.94, 37.01], [3.72, 7.94, 37.03], [3.71, 7.94, 34.95], [1.56, 7.94, 34.93], [1.56, 7.93, 32.84], [3.71, 7.93, 32.87], [3.71, 7.94, 30.77], [1.56, 7.94, 30.74], [1.55, 8.01, 28.71], [3.71, 7.97, 28.7], [3.72, 12.37, 38.98], [1.56, 12.38, 39.14], [1.56, 12.37, 37.01], [3.72, 12.37, 37.03], [3.71, 12.38, 34.95], [1.56, 12.38, 34.93], [1.56, 12.39, 32.86], [3.71, 12.38, 32.88], [3.71, 12.4, 30.81], [1.56, 12.37, 30.79], [1.56, 12.34, 28.85], [3.71, 12.35, 28.68]], "relaxed_positions_A": [[2.77, 2.58, 6.94], [0.93, 0.88, 7.55], [0.09, 0.28, 8.44], [2.16, 1.77, 7.98], [3.11, 0.65, 8.64], [0.59, 5.86, 9.17], [1.56, 2.47, 9.25], [3.19, 4.14, 9.66], [2.15, 3.3, 10.25], [4.29, 4.97, 10.29], [1.11, 4.14, 10.88], [2.77, 2.51, 11.33], [3.69, 5.83, 11.41], [1.04, 0.82, 11.82], [4.31, 0.0, 12.45], [2.15, 1.67, 12.44], [3.27, 0.82, 13.07], [0.62, 5.83, 13.49], [1.53, 2.51, 13.56], [3.2, 4.14, 13.98], [2.15, 3.32, 14.6], [0.0, 4.99, 14.6], [1.11, 4.14, 15.22], [2.77, 2.51, 15.65], [3.69, 5.83, 15.72], [1.04, 0.82, 16.14], [0.0, 0.0, 16.76], [2.15, 1.66, 16.76], [3.27, 0.82, 17.38], [0.62, 5.83, 17.8], [1.53, 2.51, 17.87], [3.2, 4.14, 18.29], [2.15, 3.32, 18.91], [0.0, 4.99, 18.91], [1.11, 4.14, 19.53], [2.77, 2.51, 19.95], [3.69, 5.83, 20.03], [1.04, 0.82, 20.45], [4.31, -0.01, 21.11], [2.16, 1.64, 21.06], [3.27, 0.82, 21.69], [0.64, 5.83, 22.05], [1.53, 2.47, 22.18], [3.29, 4.01, 22.43], [2.24, 3.24, 23.17], [0.08, 4.85, 23.06], [1.24, 4.15, 23.73], [2.87, 2.5, 24.2], [3.66, 5.62, 24.22], [1.13, 0.97, 25.02], [4.53, 0.13, 25.79], [2.18, 2.0, 25.51], [3.31, 1.23, 26.26], [1.57, 3.15, 26.26], [2.77, 9.22, 6.94], [0.93, 7.53, 7.55], [0.09, 6.93, 8.44], [2.16, 8.42, 7.98], [3.11, 7.3, 8.64], [0.59, 12.5, 9.17], [1.56, 9.12, 9.25], [3.19, 10.79, 9.66], [2.15, 9.95, 10.25], [4.29, 11.62, 10.29], [1.11, 10.79, 10.88], [2.77, 9.15, 11.33], [3.69, 12.48, 11.41], [1.04, 7.46, 11.82], [4.31, 6.65, 12.45], [2.15, 8.31, 12.44], [3.27, 7.47, 13.07], [0.62, 12.48, 13.49], [1.53, 9.15, 13.56], [3.2, 10.79, 13.98], [2.15, 9.97, 14.6], [0.0, 11.63, 14.6], [1.11, 10.79, 15.22], [2.77, 9.15, 15.65], [3.69, 12.48, 15.72], [1.04, 7.47, 16.14], [0.0, 6.65, 16.76], [2.15, 8.31, 16.76], [3.27, 7.47, 17.38], [0.62, 12.48, 17.8], [1.53, 9.15, 17.87], [3.2, 10.79, 18.29], [2.15, 9.97, 18.91], [0.0, 11.63, 18.91], [1.11, 10.79, 19.53], [2.77, 9.15, 19.95], [3.69, 12.48, 20.03], [1.04, 7.47, 20.45], [4.3, 6.66, 21.04], [2.14, 8.34, 21.08], [3.26, 7.48, 21.7], [0.58, 12.52, 22.22], [1.54, 9.24, 22.16], [3.09, 10.98, 22.82], [2.08, 10.07, 23.28], [4.27, 11.78, 23.44], [1.01, 10.78, 23.95], [2.68, 9.11, 24.24], [3.83, 12.61, 24.64], [1.11, 7.15, 24.53], [4.16, 6.72, 24.85], [2.06, 8.18, 25.28], [3.31, 7.33, 25.73], [1.33, 8.78, 26.39], [1.12, 1.59, 38.66], [3.27, 1.6, 38.81], [3.27, 1.59, 36.69], [1.12, 1.59, 36.71], [1.11, 1.59, 34.62], [3.27, 1.59, 34.6], [3.27, 1.59, 32.5], [1.12, 1.6, 32.54], [1.12, 1.53, 30.44], [3.27, 1.58, 30.41], [3.28, 1.52, 28.4], [1.12, 1.54, 28.4], [1.12, 6.02, 38.66], [3.27, 6.03, 38.81], [3.27, 6.03, 36.69], [1.12, 6.03, 36.71], [1.11, 6.03, 34.62], [3.27, 6.03, 34.6], [3.27, 6.02, 32.48], [1.12, 6.02, 32.52], [1.13, 6.0, 30.4], [3.28, 6.02, 30.39], [3.29, 6.07, 28.43], [1.14, 6.07, 28.3], [3.27, 3.81, 38.66], [1.12, 3.81, 38.81], [1.12, 3.81, 36.69], [3.27, 3.81, 36.71], [3.27, 3.81, 34.62], [1.12, 3.81, 34.6], [1.13, 3.8, 32.48], [3.28, 3.8, 32.52], [3.3, 3.79, 30.4], [1.14, 3.79, 30.35], [1.16, 3.67, 28.29], [3.34, 3.78, 28.35], [1.12, 10.46, 38.66], [3.27, 10.46, 38.81], [3.27, 10.46, 36.69], [1.12, 10.46, 36.71], [1.11, 10.46, 34.62], [3.27, 10.46, 34.6], [3.26, 10.47, 32.51], [1.11, 10.46, 32.55], [1.1, 10.55, 30.47], [3.25, 10.48, 30.43], [3.25, 10.5, 28.48], [1.08, 10.52, 28.4], [3.27, 8.24, 38.66], [1.12, 8.24, 38.81], [1.12, 8.24, 36.69], [3.27, 8.24, 36.71], [3.27, 8.24, 34.62], [1.12, 8.24, 34.6], [1.12, 8.24, 32.5], [3.27, 8.24, 32.55], [3.28, 8.24, 30.46], [1.12, 8.26, 30.42], [1.11, 8.32, 28.43], [3.29, 8.29, 28.41], [3.27, 12.67, 38.66], [1.12, 12.68, 38.81], [1.12, 12.67, 36.69], [3.27, 12.67, 36.71], [3.27, 12.68, 34.62], [1.12, 12.68, 34.6], [1.1, 12.69, 32.53], [3.26, 12.68, 32.55], [3.25, 12.68, 30.45], [1.09, 12.68, 30.4], [1.05, 12.68, 28.21], [3.21, 12.64, 28.37]], "largest_force_eV_per_A": 0.232}, "notes_on_the_results": {"warnings": ["BPO₄'s bare levels, and so the dipole, are those of its partly filled plane, and may be far from a real surface's. So may the line-up, where the crystals hardly bond."]}, "run_times": ["structure search with the learned potential PET-MAD and D3 (180 atoms): 850 s on 16 vCPUs (AMD EPYC).", "r²SCAN+rVV10 potentials and edges of a bulk crystal in our DFT code (6 atoms): 7 s on 16 vCPUs (AMD EPYC).", "HSE06 band edges of a bulk crystal in our DFT code (6 atoms): 7 s on 16 vCPUs (AMD EPYC).", "r²SCAN+rVV10 relaxation of a slab in our DFT code, 4 runs (72 to 180 atoms): 49 to 1,530 s each on 16 vCPUs (AMD EPYC).", "r²SCAN+rVV10 single point of a slab in our DFT code (180 atoms): 261 s on 60 vCPUs (Intel Xeon).", "r²SCAN+rVV10 single point of a slab in our DFT code, 2 runs (72 to 108 atoms): 90 to 128 s each on 16 vCPUs (AMD EPYC)."]}